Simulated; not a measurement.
{"formula": "Mn4FeCo10Ge5", "space_group": "R-3m", "property": "orbital make-up of the electronic states", "method": {"name": "r²SCAN, with Löwdin's projections of the states", "program": "our DFT code", "known_error": "In our tests on 61 crystals, our DFT code and VASP agreed within 0.05 eV on a centre and 1 point on a share nine times in ten, but another choice of orbitals often changes a share by 10 to 60% of itself, and typically moves a centre by 0.1 eV, or by 0.3 for an early metal's d and 0.7 for a metal's p."}, "notes": ["Our DFT code projects the states on free atoms' orbitals, made orthogonal by Löwdin's method, and our own script averages over energy, so counts and shares are approximate.", "A shell's centre is the mean energy of the middle 80% of its filled states, over all its element's atoms, and its marks are the means around their 10% and 90% points. Its count includes its share of the bonds, so a formally empty shell has one too.", "Energies are from the Fermi level, and states are counted down to −12 eV, or −17 for Ge 4s and Ge 4p. A shell may have gaps between its marks, so its centre is a mean and needn't be a level. Weight in a distant band can pull a mark far out, and the centre too.", "Densities of states are of both spins, and are converged to about 5%, except beside narrow peaks and in dips. Those at the Fermi level are averaged over about 0.1 eV, so beside a steep edge they take in its tail.", "The rest of the states lies in shells that aren't named, such as most elements' outer s, or in no orbital, as between the atoms. Most metals' empty p shells aren't projected on, so their neighbours' counts and shares take in part of that weight.", "The remaining notes are on the crystal's structure and ground state.", "r²SCAN can give a metal moments that are too large, or that the real one lacks, and can choose the wrong order."], "structure": {"cell": {"a": 4.022, "c": 49.249}, "sites": [["Mn", "6c", 0, 0, 0.2], ["Mn", "6c", 0, 0, 0.4], ["Fe", "3a", 0, 0, 0], ["Co", "6c", 0, 0, 0.0493], ["Co", "6c", 0, 0, 0.15], ["Co", "6c", 0, 0, 0.2499], ["Co", "6c", 0, 0, 0.3492], ["Co", "6c", 0, 0, 0.45], ["Ge", "3b", 0, 0, 0.5], ["Ge", "6c", 0, 0, 0.1], ["Ge", "6c", 0, 0, 0.2993]], "relaxed_in": "r²SCAN", "starting_structure": "a guess, made by putting other elements into another crystal's structure, and relaxing or resizing it with learned potentials"}, "values": {"filled_shells": {"Mn 3d": {"electrons_per_atom": 5.8, "centre_eV": -2.45, "lower_mark_eV": -4.7, "upper_mark_eV": -1.0}, "Fe 3d": {"electrons_per_atom": 6.6, "centre_eV": -3.47, "lower_mark_eV": -5.4, "upper_mark_eV": -1.7}, "Co 3d": {"electrons_per_atom": 8.0, "centre_eV": -2.09, "lower_mark_eV": -4.3, "upper_mark_eV": -0.8}, "Ge 4s": {"electrons_per_atom": 1.4, "centre_eV": -10.14, "lower_mark_eV": -11.5, "upper_mark_eV": -5.5}, "Ge 4p": {"electrons_per_atom": 3.3, "centre_eV": -4.72, "lower_mark_eV": -6.8, "upper_mark_eV": -1.8}}, "states_at_the_fermi_level_per_eV_per_atom": 0.26, "mean_states_per_eV_per_atom_in_ranges_from_the_fermi_level": {"−1.5 to 0 eV": 1.26, "−0.3 to 0 eV": 0.34, "0 to 0.3 eV": 0.22, "0 to 1.5 eV": 0.35}, "shares_at_the_fermi_level_percent": {"Co 3d": 47, "Mn 3d": 23, "Ge 4p": 16, "Ge 4s": 2, "Fe 3d": 1, "the rest": 10}, "states_at_the_fermi_level_per_eV_per_atom_of_its_element": {"Mn 3d": 0.3, "Fe 3d": 0.073, "Co 3d": 0.25, "Ge 4s": 0.024, "Ge 4p": 0.17}}, "ground_state": {"method": "r²SCAN", "program": "our DFT code", "energy_above_hull_meV_per_atom": 0, "magnetic_order": "ferromagnetic"}, "notes_on_the_results": {"notes": ["Within 1.5 eV of the Fermi level the density of states, per eV and atom and averaged over about 0.1 eV, is highest (2.74) at the lower end of that range. Within 1.5 eV of the Fermi level it is lowest (0.18) at +0.75 eV."]}, "run_times": {"this_property": ["Our DFT code, r²SCAN single point with density of states (20 atoms, 10×10×10 k-mesh, 19×19×19 k-mesh for the density of states, spin-polarised): 9.6 min on 16 vCPUs (Intel Xeon)."]}}